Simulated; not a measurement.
{"series": "Adsorption of the compounds SiX4 on α-cristobalite SiO₂(101) with 2.4 OSiMe₃ and 2.4 OH per nm², beyond DFT", "what_changes": "the ligands", "about": "These values are gathered from the members' own records, and the series may have further members that aren't given here. A pair of members is compared in the methods that have both. The methods disagree on it if two put it in opposite orders, each by more than any stated margin, and it's otherwise too close to tell if one is within that margin. Signs are counted likewise. A percentage is null where the mean size is within the margin. Agreement between methods doesn't show that they're right.", "quantities": [{"quantity": "adsorption energy, in eV", "methods_and_checks": ["Plane-wave PAW DFT, with one adsorbate in a periodic slab's cell. A learned potential proposed the poses, r²SCAN+rVV10 relaxed the best, and the other functionals took its lowest structure, which they relaxed again on metals and left as it was elsewhere, so another form may be lower in them. Each value is for the lowest structure found in which the adsorbate stays whole, counted from the clean slab and the free adsorbate, and is negative for binding. A member that reacted in every start, or in effect in its lowest structure, is missing. Reactions weren't searched for and no barrier was calculated, so a member with no remark on a lower product may be only metastable too. Members can also differ in their cell, as each one's coverage shows, and unlike surfaces in their slab's thickness and in how fully they're ended. The methods beyond DFT are single points on r²SCAN+rVV10's structures. The RPA takes the whole slab and PBEsol's orbitals, and rSE adds renormalised single excitations. A CCSD(T)-corrected value is RPA+rSE's on the slab, or failing that r²SCAN+rVV10's, plus CCSD(T)'s difference from it on a capped cluster."], "members": [{"member": "SiH4", "note": "0.6 per nm²; no bond to the surface, reaching below the outermost atoms; in r²SCAN+rVV10 its class is unchecked against measurements; in CCSD(T) its class is unchecked against measurements", "CCSD(T)-corrected": -0.26, "RPA+rSE": -0.27, "RPA": -0.17, "r²SCAN+rVV10": -0.28, "rev-vdW-DF2": -0.25, "RPBE-D3": -0.24, "HSE06-D3": -0.35, "ωB97M-V": -0.34}, {"member": "SiCl4", "note": "0.6 per nm²; no bond to the surface; in r²SCAN+rVV10 its class is unchecked against measurements; its own record has a doubt; in CCSD(T) its class is unchecked against measurements", "CCSD(T)-corrected": -0.39, "RPA+rSE": -0.39, "RPA": -0.29, "r²SCAN+rVV10": -0.37, "rev-vdW-DF2": -0.34, "RPBE-D3": -0.36, "HSE06-D3": -0.46, "ωB97M-V": -0.44}], "agreement": {"margin": 0.05, "all methods": {"on_each_member's_sign": {"agree": 2, "disagree": 0}, "on_each_pair's_order": {"agree": 1, "disagree": 0}}, "RPA+rSE against CCSD(T)-corrected": {"on_each_member's_sign": {"agree": 2, "disagree": 0}, "on_each_pair's_order": {"agree": 1, "disagree": 0}, "mean_difference": -0.005, "mean_absolute_difference_as_percent_of_the_mean_size": 1.5, "mean_absolute_difference_in_changes_between_members_as_percent_of_their_mean_size": 7.7}, "RPA against CCSD(T)-corrected": {"on_each_member's_sign": {"agree": 2, "disagree": 0}, "on_each_pair's_order": {"agree": 1, "disagree": 0}, "mean_difference": 0.095, "mean_absolute_difference_as_percent_of_the_mean_size": 29.2, "mean_absolute_difference_in_changes_between_members_as_percent_of_their_mean_size": 7.7}, "r²SCAN+rVV10 against CCSD(T)-corrected": {"on_each_member's_sign": {"agree": 2, "disagree": 0}, "on_each_pair's_order": {"agree": 1, "disagree": 0}, "mean_difference": 0.0, "mean_absolute_difference_as_percent_of_the_mean_size": 6.2, "mean_absolute_difference_in_changes_between_members_as_percent_of_their_mean_size": 30.8}, "rev-vdW-DF2 against CCSD(T)-corrected": {"on_each_member's_sign": {"agree": 2, "disagree": 0}, "on_each_pair's_order": {"agree": 1, "disagree": 0}, "mean_difference": 0.03, "mean_absolute_difference_as_percent_of_the_mean_size": 9.2, "mean_absolute_difference_in_changes_between_members_as_percent_of_their_mean_size": 30.8}, "RPBE-D3 against CCSD(T)-corrected": {"on_each_member's_sign": {"agree": 2, "disagree": 0}, "on_each_pair's_order": {"agree": 1, "disagree": 0}, "mean_difference": 0.025, "mean_absolute_difference_as_percent_of_the_mean_size": 7.7, "mean_absolute_difference_in_changes_between_members_as_percent_of_their_mean_size": 7.7}, "HSE06-D3 against CCSD(T)-corrected": {"on_each_member's_sign": {"agree": 2, "disagree": 0}, "on_each_pair's_order": {"agree": 1, "disagree": 0}, "mean_difference": -0.08, "mean_absolute_difference_as_percent_of_the_mean_size": 24.6, "mean_absolute_difference_in_changes_between_members_as_percent_of_their_mean_size": 15.4}, "ωB97M-V against CCSD(T)-corrected": {"on_each_member's_sign": {"agree": 2, "disagree": 0}, "on_each_pair's_order": {"agree": 1, "disagree": 0}, "mean_difference": -0.065, "mean_absolute_difference_as_percent_of_the_mean_size": 20.0, "mean_absolute_difference_in_changes_between_members_as_percent_of_their_mean_size": 23.1}}}]}